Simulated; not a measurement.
{"property": "binding of a point defect to a dislocation", "host": "Ta", "host_structure": "bcc", "dislocation": "⟨100⟩ edge dislocation", "burgers_vector": "⟨100⟩, 3.28 Å long", "line": "⟨011⟩", "glide_plane": "{011}", "defect": "Sn in place of Ta", "series": ["Substitutes for Ta, and its vacancy, at the ⟨100⟩ edge dislocation in Ta, by defect", "Sn in place of Ta at the dislocations of Ta, by dislocation", "Substitutional Sn at the ⟨100⟩ edge dislocation in bcc elements, by host"], "definition": "The defect's energy in the perfect crystal less that at its best place found at the core, each over the same cell without it, so that a positive value means attraction. The defect is defined by the atoms added and removed, and may take any shape.", "cell": "A periodic cell of 408 atoms, 9.3 Å long along the line, has two straight dislocations of opposite sign. Each lies 19 Å from the nearest other, and the cell was strained to cancel its mean normal stresses across the line, which leaves shear stresses of up to 0.1 GPa. One dislocation takes the defect.", "method": "Plane-wave PAW DFT in our DFT code, at 0 K, with no vibrations or spin–orbit coupling. Every run has a cutoff of 330 eV (the middle of its fade, and below the program's default for many elements), with our DFT code's larger frozen core for Ta, and Gaussian smearing of 0.25 eV. PBEsol relaxed the structures, at its own lattice. The values in r²SCAN and RPBE are single points on those, scaled to each one's own volume. Each supercell's energy follows our DFT code's search for lower electronic states, magnetic ones included. The reference is a perfect supercell of 252 atoms with the same length along the line. Forces are under 0.02 eV/Å, with the atoms over 11 Å across the line from the defect held, on a 1×1×2 k-mesh that is shifted by a quarter step. Half-shifted meshes of 2×2×7 and 3×3×7 in the two cells, run from the same moments with no new search, change PBEsol's binding by +0.02 eV, which is added to each method's value. They also decide between places within 0.08 eV.", "search": "At the core the learned potential PET-MAD made 47 relaxations, from unlike sites and from random leaps. DFT relaxed 4 structures: the lowest of those and some sites picked for their strain or bonding. The perfect crystal was searched likewise, with 1 in DFT.", "known_errors": "This kind of calculation narrowly missed its check against measurements. r²SCAN gave 9 of 13 bindings within a factor of 1.5 (median error 18%), while H in Al, N in Fe, O in Ta and Ag in Al were 36 to 70% too weak. Differences between like cases had 13 of 16 signs right, but a median error of 53%, where 50% was allowed. That covers only the hosts Al, Fe, Ni, Cu, Ag, Ta and W. In a test with embedded-atom potentials, this cell bound a vacancy 25% more strongly in W and 1% more strongly in Fe than a cell over twice as wide. In 5 DFT repeats, a line at least half as long again changed the binding by 0.015 eV (3%) on average. In 11 random cases, a search twice as wide and from another seed changed none by over 0.03 eV (3%). On nine bindings in Al, Cu, Mo and W, eight of them in smaller cells, r²SCAN in VASP differed by 0.012 eV (2%) on average, and by at most 0.035 eV (9%). On 27 in Al, Nb and Ta it differed by 0.029 eV (4%) on average, and most for Fe, whose moments differed too: by 0.12 eV (14%) in Ta, and by 0.23 eV in Nb, where our DFT code found no binding. In 58 tests of r²SCAN, PBEsol and RPBE on small cells, these settings gave forces within 0.5% of those at 600 eV with the default cores.", "binding_energy_eV": {"PBEsol": 0.48, "r²SCAN": 0.51, "RPBE": 0.49}, "agreement": "All find attraction. They span 0.03 eV, or 6% of their mean size.", "second_code": {"about": "r²SCAN single points on the same structures and k-points, in VASP at 520 eV with its own PAW files and from the same starting moments, without the finer meshes' correction.", "binding_eV": {"VASP": 0.5, "our DFT code": 0.49}}, "by_place": {"about": "PBEsol's binding at each unlike place that it relaxed, on the relaxations' mesh, plus the finer meshes' change of the best place's binding. So the other rows can be 0.1 eV off.", "columns": ["x from the core's middle (Å)", "y", "the clean site's volume (% over the crystal's)", "nearest atoms", "binding (eV)"], "rows": [[-1.1, -1.0, -3.0, "11 Ta at 2.75–3.24 Å", 0.48], [0.4, -1.2, -9.6, "11 Ta at 2.75–3.18 Å", 0.42], [0.8, 1.6, 23.6, "10 Ta at 2.77–3.42 Å", 0.19], [-13.6, -0.2, 0.0, "14 Ta at 2.91–3.30 Å", -0.03, "between the dislocations"]]}, "structures_in_PBEsol": {"about": "Of the main states. Atoms are given in Å from the guest, with z along the line, and at the core y normal to {011}. The crystal's nearest neighbours are 2.84 Å apart. A Löwdin charge depends on its basis, and suits only a comparison of the two places.", "clean_core": {"atoms_unlike_the_crystal's_by_common_neighbour_analysis_in_4.64_ang_of_line": {"other": 10}}, "at_the_core": {"ang_from_the_core's_middle": 1.5, "side": "the extra half-plane's (compressed)", "clean_site's_Voronoi_volume_percent_over_the_crystal's": -3.0, "nearest_atoms": "11 Ta at 2.75–3.24 Å", "ang_off_its_site": 0.18, "host_atoms_that_moved_over_0.3_bonds": 0, "Lowdin_charge_e": -0.32, "moment_added_to_the_cell_muB": 0.0, "atoms": ["Sn 0.00 0.00 0.00", "Ta 1.47 -0.04 2.32", "Ta 1.47 -0.04 -2.33", "Ta -1.35 0.44 -2.38", "Ta -1.35 0.44 2.38", "Ta -1.67 -2.23 0.00", "Ta -0.55 2.73 0.00", "Ta 1.54 -2.36 0.00", "Ta 2.84 0.22 0.00", "Ta -2.84 0.48 0.00", "Ta -0.08 -2.25 2.32", "Ta -0.08 -2.25 -2.32", "Ta 1.91 2.59 2.55", "Ta 1.91 2.59 -2.56"]}, "in_the_perfect_crystal": {"nearest_atoms": "14 Ta at 2.92–3.28 Å", "ang_off_its_site": 0.0, "host_atoms_that_moved_over_0.3_bonds": 0, "Lowdin_charge_e": -0.32, "moment_added_to_the_cell_muB": 0.0, "atoms": ["Sn 0.00 0.00 0.00", "Ta 1.68 0.00 -2.38", "Ta -1.68 -0.01 2.38", "Ta -1.68 0.00 -2.38", "Ta 1.68 0.00 2.38", "Ta 1.69 2.38 0.00", "Ta -1.69 -2.39 0.00", "Ta -1.69 2.39 0.00", "Ta 1.69 -2.39 0.01", "Ta -3.28 0.00 0.00", "Ta 3.28 0.00 0.00", "Ta 0.00 2.32 2.32", "Ta 0.00 -2.32 -2.32", "Ta 0.00 2.32 -2.32", "Ta 0.00 -2.32 2.32"]}}, "run_times": ["PBEsol relaxation of the host alone in the dipole's cell, with a search for lower electronic states, in our DFT code (408 atoms): 94 s on one H100.", "a search of a defect's sites and shapes, with the learned potential PET-MAD, 2 runs (252 to 408 atoms): 62 to 129 s each on 16 vCPUs (Intel Xeon).", "PBEsol relaxation of the defect in the dipole's cell, with a search for lower electronic states, in our DFT code, 4 runs (408 atoms): 81 to 90 s each on one H100.", "PBEsol single point of the host alone in the dipole's cell, on a finer mesh, in our DFT code (408 atoms): 31 s on one H100.", "PBEsol single point of the defect in the dipole's cell, on a finer mesh, in our DFT code, 2 runs (408 atoms): 30 s each on one H100.", "r²SCAN single point of the defect in the dipole's cell, with a search for lower electronic states, in our DFT code (408 atoms): 127 s on one H100.", "r²SCAN single point of the host alone in the dipole's cell, with a search for lower electronic states, in our DFT code (408 atoms): 131 s on one H100.", "RPBE single point of the defect in the dipole's cell, with a search for lower electronic states, in our DFT code (408 atoms): 65 s on one H100.", "RPBE single point of the host alone in the dipole's cell, with a search for lower electronic states, in our DFT code (408 atoms): 87 s on one H100.", "PBEsol relaxation of the host alone in the perfect supercell, with a search for lower electronic states, in our DFT code (252 atoms): 33 s on one H100.", "PBEsol relaxation of the defect in the perfect supercell, with a search for lower electronic states, in our DFT code (252 atoms): 34 s on one H100.", "PBEsol single point of the host alone in the perfect supercell, on a finer mesh, in our DFT code (252 atoms): 27 s on one H100.", "PBEsol single point of the defect in the perfect supercell, on a finer mesh, in our DFT code (252 atoms): 23 s on one H100.", "r²SCAN single point of the defect in the perfect supercell, with a search for lower electronic states, in our DFT code (252 atoms): 52 s on one H100.", "r²SCAN single point of the host alone in the perfect supercell, with a search for lower electronic states, in our DFT code (252 atoms): 57 s on one H100.", "RPBE single point of the defect in the perfect supercell, with a search for lower electronic states, in our DFT code (252 atoms): 31 s on one H100.", "RPBE single point of the host alone in the perfect supercell, with a search for lower electronic states, in our DFT code (252 atoms): 38 s on one H100."]}